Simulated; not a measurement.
{"reaction": "Ni(dmap)2 + CH3 → Ni(CH3N(CH3)CH2C(CH3)O)(dmap) + CH4", "what": "Abstraction in the gas: CH3 takes H from C.", "abbreviations": {"dmap": "1-dimethylamino-2-propoxide, C5H12NO"}, "about": "One reaction of two uncharged molecules in the gas. The first is a precursor for atomic layer or chemical vapour deposition, a fragment of one or the product of its earlier exchanges, and the other a co-reactant, etchant, by-product or radical that it may meet. Such reactions run where doses overlap, and are only analogues of those on a surface. The reaction was listed by rule, so the same pair may react faster in another way, and its molecules may never have been made. Each is taken as a monomer, though some, such as BH3 and many of Al's, dimerise. Formulas show which atoms are joined, and no multiple bonds.", "method": {"program": "PySCF 2.15.1, in Gaussian basis sets with density fitting. Elements beyond Kr have scalar-relativistic core potentials, and lighter ones no relativity.", "search": "The learned potential OrbMol-v2 searched each molecule's shapes, conformers and spins. It sought the path from random guesses with the bonds half made, and by drawing the free molecules together, and followed each saddle down on both sides. Isomers of one complex are taken to interconvert freely.", "structures": "The lowest few forms of each molecule and the lowest path's saddles were relaxed in ωB97X-D3(BJ), in def2-TZVP with def2-SVP on C and H. So were that path's intermediates, and the reactants' complex and the deepest one where the potential binds them by over 34 kJ/mol, in one whole spin. That functional also gave the harmonic vibrations (by finite differences), the dipoles, the Mayer bond orders and the Hirshfeld charges, whose free atoms are spherical, spin-restricted Hartree–Fock ones.", "energies": "Single points on those structures in def2-TZVPD, with no counterpoise correction. ωB97M-V is the main method, and each molecule has the spin that is lowest in it. Open shells are unrestricted, and so is a singlet saddle, pair's complex or molecule with a partly filled d shell, where ωB97X-D3(BJ) finds that lower. Those states were tested for stability only in that functional, from which the others start. The d⁰ molecules of Cr, Ru and Os were tested too, unless a doubt says otherwise, but are taken as open shells only where all four functionals prefer that by 8 kJ/mol or more, since exact exchange favours it. Other singlet molecules are restricted and untested. r²SCAN has no exact exchange, and usually puts barriers too low. Spin–orbit coupling is left out, but for the levels of free O, OH and halogen atoms, which are from separate first-order PBE0 runs in our DFT code.", "thermal_terms": "Ideal gases at 1 bar, of rigid rotors with unscaled harmonic vibrations, each in one conformer. The entropy of modes under about 100 cm⁻¹ is damped by Grimme's formula. All the methods share these terms.", "rates": "Transition-state theory from the free reactants over each saddle, with Eckart's tunnelling. That is in series with their meeting, as hard spheres 5 Å across, and with the products' parting, by detailed balance with such a meeting (or for a single product, with its falling apart at kT/h). They're forward rates, in the limit of high pressure, with any complex in a steady state. An error of 10 kJ/mol changes one eightfold at 300 °C. The shared entropies' error can be tenfold too, and isn't in the spread."}, "known_errors": ["Against measurements on small molecules, ωB97M-V missed three of our five marks. Its reaction enthalpies are off by 7 kJ/mol on average (8%) in 27 cases with no transition metal, which passed, and by 20 (24%) in 14 with one, which missed. Its 16 rates of abstraction are off threefold on average, which passed. Its 12 other rates are off twentyfold, and their changes between like cases by 106%, which missed. The worst are its only two of transition metals: Ti(NMe2)4 with NH3 is ten million times too slow, for no known reason, and Fe(CO)4 with H2, which changes spin, 20,000 times too fast. Its 20 activation energies are off by 7 kJ/mol (42%), which missed. In that order CCSD(T), which lacks that Ti case, is off by 6%, 16%, elevenfold, eightfold and 21%. Four more cases have no calculated rate. Nearly all the rates are of silanes and germanes, and none is of Mo, W, Ru, Rh or Ir, nor of an exchange between centres, a silylation, an addition to an oxo or a transfer of O.", "In 47 random cases with a rate, most of them small, a separate search from other random starts gave one over ten times higher in 1 (2%), by 300,000 times, and over ten times lower in 2.", "DFT refines only the potential's lowest saddle for a stage, unless that fails. "], "molecules": {"Ni(dmap)2": {"spin": "singlet", "other_spins_over_it_kJ_mol": {"triplet": {"ωB97M-V": 12.9, "PW6B95-D3(BJ)": 12.9, "PBE0-D3(BJ)": 5.3, "r²SCAN-D4": 21.1}}, "reacting_bonds": ["C–H 1.12 Å, order 0.91"], "charges_e": ["Ni +0.17", "C +0.00"], "dipole_D": 0.41, "symmetry_number": 2}, "CH3": {"spin": "doublet", "dipole_D": 0.0, "symmetry_number": 6}, "Ni(CH3N(CH3)CH2C(CH3)O)(dmap)": {"spin": "doublet", "other_spins_over_it_kJ_mol": {"quartet": {"ωB97M-V": 46.0, "PW6B95-D3(BJ)": 45.8, "PBE0-D3(BJ)": 27.7, "r²SCAN-D4": 28.5}}, "charges_e": ["Ni -0.02"], "dipole_D": 7.06, "symmetry_number": 1}, "CH4": {"spin": "singlet", "reacting_bonds": ["C–H 1.10 Å, order 1.00"], "dipole_D": 0.0, "symmetry_number": 12}}, "reaction_enthalpy_at_298_K_kJ_mol": {"ωB97M-V": -101.2, "PW6B95-D3(BJ)": -110.5, "PBE0-D3(BJ)": -95.7, "r²SCAN-D4": -74.4, "range": "36.1 kJ/mol, 38% of their mean size", "signs": "agree"}, "of_which_zero_point_kJ_mol": -1.9, "reaction_entropy_at_298_K_J_mol_K": 37.4, "ωB97M-V_reaction_free_energy_at_1_bar_kJ_mol": {"100 °C": -114.4, "200 °C": -117.0, "300 °C": -119.3, "400 °C": -121.4}, "paths": [{"whole_spin": "doublet", "tries": 208, "path": "The lowest found. A lower one may exist.", "stages": [{"saddle_between": "the reactants' complex and the products' complex, by descents on the potential, whose saddle is like this one", "imaginary_mode_cm-1": "1072i", "enthalpy_over_the_free_reactants_at_298_K_kJ_mol": {"ωB97M-V": 20.2, "PW6B95-D3(BJ)": 9.1, "PBE0-D3(BJ)": 3.8, "r²SCAN-D4": 1.1, "range": "19.1 kJ/mol, 223% of their mean size", "signs": "too near zero to tell"}, "of_which_zero_point_kJ_mol": -2.4, "entropy_at_298_K_J_mol_K": -129.8, "parting": ["C–H 1.24 Å, order 0.60"], "forming": ["C–H 1.55 Å, order 0.41"], "charge_on_the_first_reactants_atoms_e": 0.06, "spin_on_them": 0.4, "structure_Å": "Ni 0.00 0.00 0.00; C -0.12 -0.29 -4.05; H 0.61 0.05 -4.81; H -1.05 0.28 -4.18; H -0.34 -1.35 -4.24; C 0.42 -0.13 -2.64; H 1.46 -0.80 -2.65; O -0.43 -0.62 -1.69; C 0.79 1.31 -2.30; H -0.10 1.94 -2.49; H 1.63 1.71 -2.89; N 1.08 1.39 -0.85; C 2.49 1.06 -0.57; H 2.63 1.03 0.52; H 2.73 0.07 -0.99; H 3.17 1.81 -1.02; C 0.78 2.73 -0.30; H -0.28 2.96 -0.48; H 0.96 2.71 0.78; H 1.41 3.49 -0.79; C -0.01 0.38 4.03; H -0.83 1.12 3.98; H 0.91 0.91 4.29; H -0.24 -0.34 4.84; C 0.15 -0.32 2.68; H 0.97 -1.07 2.79; O 0.45 0.60 1.68; C -1.13 -1.05 2.27; H -1.97 -0.34 2.34; H -1.36 -1.93 2.90; N -1.00 -1.45 0.85; C -0.18 -2.66 0.69; H 0.80 -2.51 1.15; H -0.67 -3.53 1.17; H -0.05 -2.85 -0.38; C -2.32 -1.66 0.24; H -2.85 -2.49 0.74; H -2.92 -0.75 0.33; H -2.18 -1.88 -0.83; C 2.59 -1.86 -2.70; H 2.55 -2.28 -1.69; H 2.23 -2.53 -3.49; H 3.52 -1.32 -2.94"}], "lowest_complexes_found": [{"what": "the reactants' complex", "enthalpy_over_the_free_reactants_at_298_K_kJ_mol": {"ωB97M-V": -46.6, "PW6B95-D3(BJ)": -49.9, "PBE0-D3(BJ)": -51.3, "r²SCAN-D4": -69.2, "range": "22.6 kJ/mol, 42% of their mean size", "signs": "agree"}, "entropy_at_298_K_J_mol_K": -134.9, "parting": ["C–H 1.11 Å, order 0.89"], "forming": ["C–H 3.00 Å, order 0.00"], "other_bonds_between_the_two": ["Ni–C 1.91 Å, order 1.01"], "charge_on_the_first_reactants_atoms_e": 0.07, "spin_on_them": 0.98}]}], "rates": {"°C": [100, 200, 300, 400], "log10_rate_constant_cm3_per_molecule_and_s": {"ωB97M-V": [-15.8, -15.1, -14.7, -14.3], "PW6B95-D3(BJ)": [-14.2, -13.9, -13.7, -13.5], "PBE0-D3(BJ)": [-13.6, -13.4, -13.2, -13.1], "r²SCAN-D4": [-13.3, -13.1, -13.0, -12.9], "range": [2.5, 2.0, 1.7, 1.4]}, "ωB97M-V_log10_chance_per_collision": [-6.5, -6.0, -5.5, -5.2], "ωB97M-V_limited_at_300_°C_by": "a saddle", "ωB97M-V_tunnelling_factor_at_the_highest_saddle": [2.1, 1.6, 1.4, 1.3]}, "run_times": ["search over shapes, conformers and spins, with the learned potential OrbMol-v2, 2 runs (38 to 39 atoms): 148 to 266 s each on 16 vCPUs (AMD EPYC, Intel Xeon).", "ωB97X-D3(BJ) relaxations and vibrations, and single points in four functionals, in PySCF (39 atoms): 8,293 s on 32 vCPUs (AMD EPYC).", "search over shapes, conformers and spins, with the learned potential OrbMol-v2, 2 runs (4 to 5 atoms): 9 to 13 s each on 4 vCPUs (AMD EPYC, Intel Xeon).", "ωB97X-D3(BJ) relaxations and vibrations, and single points in four functionals, in PySCF, 2 runs (4 to 5 atoms): 15 to 17 s each on 4 vCPUs (AMD EPYC).", "ωB97X-D3(BJ) relaxations and vibrations, and single points in four functionals, in PySCF (38 atoms): 22,411 s on 16 vCPUs (AMD EPYC).", "search for a reaction's path, with the learned potential OrbMol-v2 (43 atoms): 1,491 s on 16 vCPUs (Intel Xeon).", "ωB97X-D3(BJ) saddle search and vibrations, and single points in four functionals, in PySCF (43 atoms): 17,318 s on 32 vCPUs (AMD EPYC).", "ωB97X-D3(BJ) relaxation of a complex, its vibrations, and single points in four functionals, in PySCF (43 atoms): 16,421 s on 32 vCPUs (AMD EPYC).", "search for a reaction's path, with the learned potential OrbMol-v2 (43 atoms): 1,506 s on 32 vCPUs (Intel Xeon)."]}